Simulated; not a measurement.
{"formula": "LaNi6As4", "space_group": "P-6m2", "property": "Bader charges", "method": {"name": "r²SCAN, with Bader's analysis of the density", "program": "our DFT code", "known_error": "In our tests on over 100 crystals, our DFT code's and VASP's mean charges of an element differed by 0.01 e in the median, and by about 0.3 e at most, in perchlorates, where our DFT code's match a calculation with all the electrons."}, "notes": ["Sites are numbered by element in the order of the structure's list, and are given only where an element's atoms differ by 0.05 e or more.", "A Bader charge is not an oxidation state: in a salt it's usually smaller, and in an alloy it also counts how the atoms share the space.", "Our own script averages the atoms' charges, and gives any maximum of the density on a bond between two like atoms of a non-metal or metalloid to those atoms.", "Electrons between the atoms, as in an electride, count as an atom's unless the density has a maximum there."], "structure": {"cell": {"a": 6.838, "c": 3.851}, "sites": [["La", "1a", 0, 0, 0], ["Ni", "3j", 0.5397, 0.4603, 0], ["Ni", "3k", 0.2072, 0.7928, 0.5], ["As", "1c", "1/3", "2/3", 0], ["As", "3k", 0.8084, 0.1916, 0.5]], "relaxed_in": "r²SCAN", "starting_structure": "a guess, made by putting other elements into a known structure and scaling its cell"}, "values": {"mean_charges_e": {"La": 1.47, "Ni": 0.08, "As": -0.48}, "charges_of_unlike_sites_e": {"Ni1": 0.14, "Ni2": 0.01, "As1": -0.44, "As2": -0.5}, "mean_basin_volumes_Å3": {"La": 19.1, "Ni": 11.7, "As": 16.7}}, "ground_state": {"method": "r²SCAN", "program": "our DFT code", "energy_above_hull_meV_per_atom": 115, "magnetic_order": "none"}, "run_times": {"this_property": ["Our DFT code, r²SCAN single point with Bader charges (11 atoms, 832 k-points): 69 s on 4 vCPUs (AMD EPYC)."]}}